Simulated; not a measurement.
{"material": "I-42m Cu₂ZnSiTe₄(001) on Fm-3m CaSe(100)", "family": "junctions of semiconductors and insulators", "design": {"substrate": "CaSe", "film": "Cu2ZnSiTe4", "fit": 1}, "method": "One abrupt interface between two stoichiometric slabs in vacuum, at 0 K, with the film strained to the substrate. Indices are on the axes of each space group's standard setting. Each crystal was relaxed beforehand in r²SCAN+rVV10 in VASP. The learned potential PET-MAD ranked its faces and endings, and with D3 chose the arrangement, and but for magnetic metals and some other magnets set the film's thinning and inner displacements and each slab's far face, which DFT holds as they are. r²SCAN+rVV10 in our DFT code (PAW, 480 eV, dipole correction) relaxed up to 6 Å on each side of the interface, and the same atoms of each slab alone, for up to three pairs of endings. The values are those of the pair with the highest work of separation less the cost of its two cuts, which is the potential's less what the bare slabs gain in DFT. Band edges are those of the unstrained bulk crystals in HSE06, plus any spin–orbit shift from r²SCAN in VASP, lined up by the atoms' potentials in each slab's middle, and followed to the interface along any field there.", "check_against_measurements": {"summary": "The valence offsets were compared with published measurements on 103 pairs, whatever face was measured, and the conduction offsets on 40, many of them derived from measured gaps. They were 0.91 and 0.93 eV off (root mean square). Half of the valence offsets were within 0.38 eV, but 19 missed by over 1 eV, and the worst by 3.9 eV. Sorted afterwards, those with a face that is said to be made neutral by a partly filled plane, or with a warning of a field, did no better than predicting no change, and those with a gap of over 6 eV were about 1.2 eV off. The work and the dipole are unchecked. About a fifth of the library was added after this comparison: most of its magnets, ordered alloys and semimetals, every crystal of over 24 atoms, and those with Pr, Nd or a noble gas.", "properties": {"valence offset": {"bar": "missed, with a mean error in a change of 0.92 eV, against a bar of 0.35 and 1.76 for predicting no change", "least_change_taken_as_resolved": "0.95 eV"}, "conduction offset": {"bar": "missed, with a mean error in a change of 0.70 eV, against a bar of 0.35 and 1.42 for predicting no change", "least_change_taken_as_resolved": "0.95 eV"}}}, "warnings": ["Nothing tests how far the two crystals would react in time, or whether this interface could be grown. Other faces, endings or oxygen contents can give very different values."], "caution": "Some of these results are doubtful; see the notes after them.", "substrate": {"formula": "CaSe", "space_group": "Fm-3m", "lattice_lengths_A": [5.92, 5.92, 5.92], "face": "(100)", "cells_in_the_ending": 1, "outer_planes_before_relaxing": "CaSe, CaSe at 3.0 Å", "on_the_relaxed_bare_face": "each element's outermost atom lies at a depth of 0.0 Å for Se and 0.1 Å for Ca", "hse06_gap_eV": 2.85, "r2scan_rvv10_gap_without_spin_orbit_coupling_eV": 2.46, "spin_orbit_coupling_included": true, "bare_ionisation_energy_eV": 5.03, "bare_electron_affinity_eV": 2.19}, "film": {"formula": "Cu2ZnSiTe4", "space_group": "I-42m", "lattice_lengths_A": [5.952, 5.952, 11.845], "face": "(001)", "cells_in_the_ending": 1, "outer_planes_before_relaxing": "Cu, Te₂ at 1.4 Å, ZnSi at 3.0 Å (the cut goes through a plane of Cu₂, and leaves it partly filled, with Cu)", "on_the_relaxed_bare_face": "each element's outermost atom lies at a depth of 0.0 Å for Cu, 0.2 Å for Te, 1.7 Å for Zn and 1.8 Å for Si", "note": "The lattice lengths are the unstrained crystal's, and the bare levels the strained film's.", "hse06_gap_eV": 0.88, "r2scan_rvv10_gap_without_spin_orbit_coupling_eV": 0.5, "spin_orbit_coupling_included": true, "bare_ionisation_energy_eV": 4.69, "bare_electron_affinity_eV": 3.82}, "fit": "1 cell of Cu₂ZnSiTe₄(001) on 2 of CaSe(100), with [100] along [001], in 35.1 Å² and 60 atoms; the film is strained by −0.5% and −0.5% in the plane and +0.7% along its normal", "values": {"valence_offset_eV": 1.09, "conduction_offset_eV": -0.88, "work_of_separation_J_per_m2": 0.68, "shortest_distance_across_A": 2.41, "interface_dipole_eV": 0.75, "alignment": "straddling (type I), with the lower conduction edge in Cu₂ZnSiTe₄ and the higher valence edge in Cu₂ZnSiTe₄"}, "standard_errors": {}, "definitions": {"valence_offset_eV": "The film's valence edge less the substrate's.", "conduction_offset_eV": "The film's conduction edge less the substrate's.", "work_of_separation_J_per_m2": "The energy to part the interface into two relaxed slabs, with the film still strained.", "shortest_distance_across_A": "The shortest distance between an atom of the substrate and one of the film.", "interface_dipole_eV": "How far joining raises the film's levels against the substrate's, from where a common vacuum level puts them."}, "search": ["the learned potential PET-MAD, with D3's dispersion, relaxed 32 placings, and has a work of separation of 0.70 J/m² for this one", "CaSe ends, before relaxing and in one cell of its face, in CaSe, CaSe at 3.0 Å", "Cu₂ZnSiTe₄ ends, before relaxing and in one cell of its face, in Cu, Te₂ at 1.4 Å, ZnSi at 3.0 Å (the cut goes through a plane of Cu₂, and leaves it partly filled, with Cu)"], "other_endings": [], "bonding": "shortest distance across 2.41 Å (Cu–Se, the film's atom first); contacts within 1.17 times their covalent radii and 0.7 Å of both atoms' shortest: Cu–Se 2.9 per nm² at 2.41 Å, Te–Ca 5.7 per nm² at 3.25–3.26 Å", "structure": {"cell_A": [[4.186, 4.186, 0.0], [-4.186, 4.186, 0.0], [0.0, 0.0, 56.0]], "symbols": "Ca Se Ca Se Ca Se Ca Se Ca Se Ca Se Ca Se Ca Se Ca Se Ca Se Ca Se Ca Se Ca Se Ca Se Cu Te Te Zn Si Te Te Cu Cu Te Te Zn Si Te Te Cu Cu Te Te Zn Si Te Te Cu Cu Te Te Zn Si Te Te Cu", "substrate_atoms": 28, "positions_from_the_learned_potential_A": [[0.0, 8.37, 7.07], [-2.09, 6.28, 6.96], [-2.09, 6.28, 9.93], [4.18, 4.19, 9.97], [0.0, 0.0, 12.91], [2.09, 2.09, 12.91], [2.09, 2.09, 15.87], [0.0, 0.0, 15.87], [0.0, 0.0, 18.83], [2.09, 2.09, 18.83], [-2.07, 6.27, 21.78], [-0.01, 0.02, 21.78], [-0.05, 0.05, 24.7], [-2.08, 6.26, 24.79], [0.0, 4.19, 7.07], [2.09, 6.28, 6.96], [-2.09, 2.09, 9.93], [-0.0, 4.19, 9.97], [0.0, 4.19, 12.91], [2.09, 6.28, 12.91], [-2.09, 2.09, 15.87], [0.0, 4.19, 15.87], [0.0, 4.19, 18.83], [2.09, 6.28, 18.83], [2.08, 6.29, 21.81], [0.01, 4.17, 21.77], [0.0, 4.14, 24.68], [2.02, 6.31, 24.73], [-0.32, 2.08, 49.04], [1.49, 6.38, 48.89], [-2.13, 6.16, 48.89], [1.77, 4.18, 47.39], [-2.42, 4.18, 47.31], [3.91, 4.2, 45.78], [-0.37, 4.17, 45.78], [-0.33, 6.28, 44.34], [-0.33, 2.09, 44.34], [1.76, 2.15, 42.9], [1.77, 6.21, 42.9], [-2.41, 4.18, 41.36], [1.77, 4.18, 41.36], [-0.26, 4.19, 39.81], [3.8, 4.18, 39.82], [-0.33, 2.09, 38.38], [-0.33, 6.28, 38.38], [1.76, 6.34, 36.94], [1.77, 2.02, 36.94], [1.77, 4.18, 35.4], [-2.42, 4.18, 35.4], [3.93, 4.19, 33.85], [-0.39, 4.18, 33.86], [-0.33, 6.28, 32.42], [-0.33, 2.09, 32.42], [1.77, 2.17, 30.97], [1.76, 6.22, 30.99], [-2.43, 4.18, 29.44], [1.75, 4.21, 29.43], [-0.27, 3.99, 27.91], [3.79, 4.27, 27.94], [-0.85, 6.21, 26.86]], "relaxed_positions_A": [[0.0, 8.37, 7.07], [-2.09, 6.28, 6.96], [-2.09, 6.28, 9.93], [4.18, 4.19, 9.97], [0.0, 0.0, 12.91], [2.09, 2.09, 12.91], [2.09, 2.09, 15.87], [0.0, 0.0, 15.87], [0.0, 0.0, 18.83], [2.09, 2.09, 18.83], [-2.07, 6.27, 21.77], [-0.01, 0.02, 21.77], [-0.05, 0.04, 24.69], [-2.08, 6.26, 24.79], [0.0, 4.19, 7.07], [2.09, 6.28, 6.96], [-2.09, 2.09, 9.93], [-0.0, 4.19, 9.97], [0.0, 4.19, 12.91], [2.09, 6.28, 12.91], [-2.09, 2.09, 15.87], [0.0, 4.19, 15.87], [0.0, 4.19, 18.83], [2.09, 6.28, 18.83], [2.08, 6.29, 21.8], [0.01, 4.17, 21.76], [0.0, 4.15, 24.67], [2.03, 6.3, 24.73], [-0.33, 2.09, 49.04], [1.48, 6.39, 48.9], [-2.13, 6.16, 48.89], [1.77, 4.19, 47.39], [-2.42, 4.18, 47.31], [3.91, 4.21, 45.78], [-0.38, 4.17, 45.78], [-0.33, 6.28, 44.34], [-0.33, 2.1, 44.34], [1.76, 2.16, 42.9], [1.76, 6.22, 42.91], [-2.42, 4.19, 41.36], [1.77, 4.19, 41.36], [-0.26, 4.19, 39.82], [3.8, 4.19, 39.82], [-0.33, 2.1, 38.38], [-0.33, 6.29, 38.38], [1.76, 6.35, 36.94], [1.76, 2.03, 36.94], [1.77, 4.19, 35.4], [-2.42, 4.19, 35.4], [3.93, 4.19, 33.85], [-0.39, 4.19, 33.86], [-0.33, 6.28, 32.42], [-0.33, 2.1, 32.42], [1.77, 2.17, 30.98], [1.76, 6.22, 31.0], [-2.43, 4.18, 29.46], [1.75, 4.21, 29.43], [-0.28, 4.0, 27.9], [3.79, 4.27, 27.93], [-0.87, 6.21, 26.88]], "largest_force_eV_per_A": 0.018}, "notes_on_the_results": {"known_limit": "Our DFT code often warns that a k-mesh, which is shifted off Γ, lacks the crystal's symmetry. For 107 bulk crystals with that warning, the HSE06 gaps were within 0.1 eV of VASP's. Its effect on the slabs is untested. ", "warnings": ["Cu₂ZnSiTe₄'s bare levels, and so the dipole, are those of its partly filled plane, and may be far from a real surface's. So may the line-up, where the crystals hardly bond.", "Alone, the slab of Cu₂ZnSiTe₄ has rearranged, moving an atom of Cu by 1.2 Å. Its bare levels are that slab's, and the work is measured against it."]}, "run_times": ["structure search with the learned potential PET-MAD and D3 (60 atoms): 135 s on 16 vCPUs (AMD EPYC).", "r²SCAN+rVV10 potentials and edges of a bulk crystal in our DFT code, 2 runs (2 to 8 atoms): 8 to 9 s each on 16 vCPUs (AMD EPYC).", "HSE06 band edges of a bulk crystal in our DFT code, 2 runs (2 to 8 atoms): 5 to 17 s each on 16 vCPUs (AMD EPYC).", "r²SCAN+rVV10 relaxation of a slab in our DFT code, 3 runs (28 to 60 atoms): 49 to 176 s each on 16 vCPUs (Intel Xeon).", "r²SCAN+rVV10 single point of a slab in our DFT code, 3 runs (28 to 60 atoms): 36 to 312 s each on 16 vCPUs (Intel Xeon)."]}